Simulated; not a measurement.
{"title": "O dissolved in Ta₂C, between its sites and at its vacancies", "series": ["Light impurities in Ta₂C, at C vacancies", "Light impurities in Ta₂C, at Ta vacancies", "Light impurities in Ta₂C, between the sites", "O in conducting carbides, at vacancies", "O in conducting carbides, between the sites"], "method": "Plane-wave PAW DFT in VASP 6.6.1, in a neutral periodic cell of the ideal crystal, of fixed size, with no spin–orbit coupling. The supercells have no spin, though PBEsol tested the guest's main structures for a moment. The learned potentials PET-OMat-S 1.0 and PET-MAD-S 1.6 proposed structures and shaped the optimiser's steps, and give none of the values. r²SCAN relaxed them with quicker settings: a coarse 2×2×2 k-mesh, a smearing of 0.2 eV, a cutoff of 400 eV, and softer PAW datasets, some with fewer semicore shells. Those also gave the guest's force constants, by central differences with the host held still. Its final energies are single points at 500 eV, with the recommended or harder datasets, on a 5×5×5 mesh in the coarse mesh's density (Harris's energy), extrapolated from a smearing of 0.1 eV to none. For those each structure was given any symmetry that it had within 0.1 Å, and stretched to those datasets' lattice, which was relaxed at 800 eV. r²SCAN+rVV10, PBEsol and RPBE gave single points at those structures on the coarse mesh, stretched to each one's own lattice (for r²SCAN+rVV10 only to first order, by the pressure), and take r²SCAN's correction for the mesh and its force constants. Each relaxed its own gases and elements.", "search": "Each potential relaxed the guest from starts all over the crystal and within 2.8 Å of each vacancy, and shook the lowest forms. Forms with a neighbour of another element in the vacancy, and the guest at that neighbour's site, were also sought. r²SCAN screened the unlike low ones by single points, and relaxed the likeliest. A lower form can be missed, and the guest meets no other defect or guest. Twenty random cases were searched again, harder and from another seed but with the same potentials. They gave no lower interstitial, and one trap that was 0.04 eV lower. ", "definitions": "A solution energy is that of putting one guest atom in the crystal, in the lowest form found, and is positive where that costs energy. It's static unless it has the zero-point energies, of the guest and the gas alone. At a vacancy the guest may take the empty site or lie beside it, and the removed atom joins its own pure element (diamond; body-centred cubic Ta), so those energies are lower in a crystal that is poor in that element, and the sites are not for one equilibrium. A binding energy is that gained when an interstitial guest meets a vacancy that is already there. A solubility is the guests per host atom in equilibrium with 1 bar of each named gas, for an ideal gas and guests that don't meet. Above about −2 it only says how far the guest's activity must fall for the solution to be dilute, and any compound that the guest forms with the host would cap it. Values at a temperature count the guest's own harmonic vibrations and its equivalent places, but not the host's vibrations, expansion, melting or changes of phase, which can be worth a decade or two. A relaxation volume is the defect's swelling of the crystal at a fixed shape: the rise in the cell's pressure times its volume, over the bulk modulus for an even scaling of the perfect crystal. A free crystal's can differ much where the crystal is anisotropic or its atoms shift under pressure, and a small one even in sign. The strain energy is roughly what the even swelling would release, and hasn't been taken off.", "known_errors": "We found no sound measurement for this sort of guest and host, so these values are unchecked. In tests, a still finer mesh moved solution and binding energies by up to 0.07 eV (6%) in eight cases, harder datasets at 600 eV by up to 0.04 eV (1%) in six, and a self-consistent density moved five solution energies by up to 0.03 eV (1%). Seventeen metals' vacancies were within 3% of a second program's. The fine mesh's own correction can be 0.6 eV (20 to 60%), so the other methods, which borrow it, aren't wholly independent. The cell's size wasn't tested. Relaxation volumes come from the coarse mesh, and were up to 12% off for five interstitials, and probably about 20% for copper's vacancy, though one doubtful test gave 50%.", "host": {"name": "Ta₂C", "structure": "anti-CdI₂ type", "space_group": "P-3m1 (164)", "r²SCAN lattice constants, Å": [3.113, 3.113, 4.946], "r²SCAN bulk modulus, under a uniform stretch with no relaxation, GPa": 289, "supercell": "108 sites, about 12 Å or more from their images", "formation energy, eV per atom": {"r²SCAN": -0.72, "r²SCAN+rVV10": -0.72, "PBEsol": -0.66, "RPBE": -0.65}, "r²SCAN mean Bader charges, e": {"Ta": 0.97, "C": -1.94}}, "forms": {"as an interstitial": {"solution energy, eV": {"from O₂ gas": {"static": {"r²SCAN": -2.29, "r²SCAN+rVV10": -2.38, "PBEsol": -2.43, "RPBE": -1.64}, "with zero-point energies": {"r²SCAN": -2.21, "r²SCAN+rVV10": -2.31, "PBEsol": -2.4, "RPBE": -1.57}}, "from H₂O, leaving H₂": {"static": {"r²SCAN": 0.2, "r²SCAN+rVV10": 0.1, "PBEsol": 0.2, "RPBE": 0.72}, "with zero-point energies": {"r²SCAN": 0.02, "r²SCAN+rVV10": -0.08, "PBEsol": -0.01, "RPBE": 0.55}}}, "agreement": "r²SCAN, r²SCAN+rVV10, PBEsol and RPBE put the static solution energy from O₂ gas from -2.43 to -1.64 eV, a spread of 34% of r²SCAN's value.", "log₁₀ of the solubility in this form": {"under O₂": {"100 °C": {"r²SCAN": 25.1, "r²SCAN+rVV10": 26.6, "PBEsol": 27.4, "RPBE": 16.3}, "400 °C": {"r²SCAN": 11.7, "r²SCAN+rVV10": 12.5, "PBEsol": 12.9, "RPBE": 6.8}, "800 °C": {"r²SCAN": 5.5, "r²SCAN+rVV10": 6.1, "PBEsol": 6.3, "RPBE": 2.4}}, "under H₂O and H₂": {"100 °C": {"r²SCAN": -3.2, "r²SCAN+rVV10": -1.7, "PBEsol": -2.9, "RPBE": -10.4}, "400 °C": {"r²SCAN": -2.9, "r²SCAN+rVV10": -2.0, "PBEsol": -2.8, "RPBE": -6.9}, "800 °C": {"r²SCAN": -2.5, "r²SCAN+rVV10": -2.0, "PBEsol": -2.5, "RPBE": -5.1}}}, "r²SCAN's lowest form": {"form": "The guest lies 1.78 Å from the nearest site, which is one of Ta.", "guest's nearest atoms' distances, Å": {"Ta": [1.93, 2.01, 2.01, 2.01]}, "guest's Bader charge, e": -1.34, "guest's Bader volume, Å³": 8.4, "quanta of the guest's vibrations, meV": [78, 78, 92], "relaxation volume, Å³": 7.5, "strain energy of the fixed cell, eV": 0.03, "atoms around the guest (x y z from it, Å)": "Ta 0.00 0.00 1.93; Ta 1.64 0.95 -0.68; Ta 0.00 -1.89 -0.68; Ta -1.64 0.95 -0.68; C -1.56 -0.90 -1.94; C 0.00 1.80 -1.94; C 1.56 -0.90 -1.94; Ta 0.00 0.00 -3.18"}, "other low forms": [{"static energy over that form, eV": {"r²SCAN": 0.09, "r²SCAN+rVV10": 0.04, "PBEsol": -0.18, "RPBE": 0.12}, "in r²SCAN": {"form": "The guest lies 2.17 Å from the nearest site, which is one of Ta.", "guest's nearest atoms' distances, Å": {"Ta": [2.18, 2.18, 2.18, 2.18, 2.18, 2.18], "C": [2.58, 2.58]}, "guest's Bader charge, e": -1.39, "guest's Bader volume, Å³": 8.3, "quanta of the guest's vibrations, meV": [53, 53, 61], "relaxation volume, Å³": 2.5, "strain energy of the fixed cell, eV": 0.0, "atoms around the guest (x y z from it, Å)": "Ta 1.55 0.90 1.25; Ta 0.00 -1.79 1.25; Ta 1.55 -0.90 -1.25; Ta -1.55 0.90 1.25; Ta 0.00 1.79 -1.25; Ta -1.55 -0.90 -1.25; C 0.00 0.00 2.58; C 0.00 0.00 -2.58"}}]}, "at the C vacancy": {"lone vacancy's formation energy, eV": {"r²SCAN": 3.59, "r²SCAN+rVV10": 3.63, "PBEsol": 3.43, "RPBE": 3.27}, "solution energy, with the making of the vacancy, eV": {"from O₂ gas": {"static": {"r²SCAN": -1.14, "r²SCAN+rVV10": -1.26, "PBEsol": -1.48, "RPBE": -0.74}, "with zero-point energies": {"r²SCAN": -1.12, "r²SCAN+rVV10": -1.24, "PBEsol": -1.45, "RPBE": -0.71}}, "from H₂O, leaving H₂": {"static": {"r²SCAN": 1.35, "r²SCAN+rVV10": 1.22, "PBEsol": 1.16, "RPBE": 1.63}, "with zero-point energies": {"r²SCAN": 1.12, "r²SCAN+rVV10": 0.99, "PBEsol": 0.93, "RPBE": 1.41}}}, "binding energy, eV": {"static": {"r²SCAN": 2.44, "r²SCAN+rVV10": 2.51, "PBEsol": 2.48, "RPBE": 2.37}, "with zero-point energies": {"r²SCAN": 2.49, "r²SCAN+rVV10": 2.56, "PBEsol": 2.49, "RPBE": 2.42}}, "agreement": "r²SCAN, r²SCAN+rVV10, PBEsol and RPBE put the static binding energy from 2.37 to 2.51 eV, a spread of 6% of r²SCAN's value.", "log₁₀ of the vacancies per host atom that would trap half of the guests": {"100 °C": {"r²SCAN": -34.0, "r²SCAN+rVV10": -34.7, "PBEsol": -34.2, "RPBE": -33.0}, "400 °C": {"r²SCAN": -19.1, "r²SCAN+rVV10": -19.4, "PBEsol": -19.2, "RPBE": -18.6}, "800 °C": {"r²SCAN": -12.2, "r²SCAN+rVV10": -12.3, "PBEsol": -12.3, "RPBE": -11.8}}, "in r²SCAN": {"form": "The guest is on a site of C, 0.0 Å from its centre.", "guest's nearest atoms' distances, Å": {"Ta": [2.24, 2.24, 2.24, 2.24, 2.24, 2.24]}, "guest's Bader charge, e": -1.41, "guest's Bader volume, Å³": 9.4, "quanta of the guest's vibrations, meV": [47, 50, 50], "relaxation volume, Å³": -0.7, "strain energy of the fixed cell, eV": 0.0, "atoms around the guest (x y z from it, Å)": "Ta 1.59 0.92 -1.28; Ta 0.00 -1.83 -1.28; Ta -1.59 0.92 -1.28; Ta 1.59 -0.92 1.28; Ta 0.00 1.83 1.28; Ta -1.59 -0.92 1.28; C -1.55 -2.69 0.00; C 1.55 2.69 0.00; C -3.11 0.00 0.00; C -1.55 2.69 0.00; C 3.11 0.00 0.00; C 1.55 -2.69 0.00"}}, "at the Ta vacancy": {"lone vacancy's formation energy, eV": {"r²SCAN": 5.4, "r²SCAN+rVV10": 5.58, "PBEsol": 5.67, "RPBE": 5.14}, "solution energy, with the making of the vacancy, eV": {"from O₂ gas": {"static": {"r²SCAN": 1.68, "r²SCAN+rVV10": 1.72, "PBEsol": 1.7, "RPBE": 2.0}, "with zero-point energies": {"r²SCAN": 1.72, "r²SCAN+rVV10": 1.75, "PBEsol": 1.73, "RPBE": 2.04}}, "from H₂O, leaving H₂": {"static": {"r²SCAN": 4.17, "r²SCAN+rVV10": 4.2, "PBEsol": 4.33, "RPBE": 4.37}, "with zero-point energies": {"r²SCAN": 3.95, "r²SCAN+rVV10": 3.98, "PBEsol": 4.12, "RPBE": 4.16}}}, "binding energy, eV": {"static": {"r²SCAN": 1.43, "r²SCAN+rVV10": 1.48, "PBEsol": 1.54, "RPBE": 1.5}, "with zero-point energies": {"r²SCAN": 1.47, "r²SCAN+rVV10": 1.53, "PBEsol": 1.54, "RPBE": 1.54}}, "agreement": "r²SCAN, r²SCAN+rVV10, PBEsol and RPBE put the static binding energy from 1.43 to 1.54 eV, a spread of 8% of r²SCAN's value.", "log₁₀ of the vacancies per host atom that would trap half of the guests": {"100 °C": {"r²SCAN": -20.6, "r²SCAN+rVV10": -21.2, "PBEsol": -21.8, "RPBE": -21.5}, "400 °C": {"r²SCAN": -11.8, "r²SCAN+rVV10": -12.1, "PBEsol": -12.5, "RPBE": -12.3}, "800 °C": {"r²SCAN": -7.7, "r²SCAN+rVV10": -7.8, "PBEsol": -8.2, "RPBE": -8.1}}, "in r²SCAN": {"form": "The guest is on a site of C, 0.23 Å from its centre. Site with no atom of its own within 0.7 Å: Ta (2.4 Å from the guest). An atom of C (2.6 Å from the guest) lies off the sites, or shares one.", "guest's nearest atoms' distances, Å": {"Ta": [2.11, 2.14, 2.14, 2.26, 2.26], "C": [2.61]}, "guest's Bader charge, e": -1.33, "guest's Bader volume, Å³": 9.8, "quanta of the guest's vibrations, meV": [54, 55, 57], "relaxation volume, Å³": -1.0, "strain energy of the fixed cell, eV": 0.0, "atoms around the guest (x y z from it, Å)": "Ta -1.55 -0.90 1.12; Ta 1.66 -0.84 1.06; Ta 0.11 1.85 1.06; Ta 0.06 -1.70 -1.48; Ta -1.45 0.91 -1.48; C 0.22 0.13 -2.60; C -1.49 -2.66 -0.20; C -3.05 0.04 -0.20; C -1.47 2.71 -0.21; C 1.62 -2.63 -0.21; C 1.60 2.75 -0.19; C 3.18 0.01 -0.19"}}}, "run_times": ["a perfect crystal, relaxed in r²SCAN in VASP, 4 runs (1 to 3 atoms): 60 to 359 s each on 32 vCPUs (AMD EPYC, Intel Xeon).", "a perfect crystal, relaxed in PBEsol in VASP, 3 runs (1 to 3 atoms): 49 to 291 s each on 32 vCPUs (AMD EPYC, Intel Xeon).", "a perfect crystal, relaxed in RPBE in VASP, 3 runs (1 to 3 atoms): 35 to 324 s each on 32 vCPUs (AMD EPYC, Intel Xeon).", "a perfect crystal, relaxed in r²SCAN+rVV10 in VASP, 3 runs (1 to 3 atoms): 68 to 536 s each on 32 vCPUs (AMD EPYC).", "a reference gas, relaxed in r²SCAN in VASP, with its vibrations, 3 runs (2 to 3 atoms): 197 to 478 s each on 16 vCPUs (AMD EPYC).", "a reference gas, relaxed in PBEsol in VASP, with its vibrations, 3 runs (2 to 3 atoms): 195 to 297 s each on 16 vCPUs (AMD EPYC, Intel Xeon).", "a reference gas, relaxed in RPBE in VASP, with its vibrations, 3 runs (2 to 3 atoms): 90 to 297 s each on 16 vCPUs (AMD EPYC, Intel Xeon).", "a reference gas, relaxed in r²SCAN+rVV10 in VASP, with its vibrations, 3 runs (2 to 3 atoms): 550 to 1,077 s each on 16 vCPUs (AMD EPYC).", "single points in r²SCAN and r²SCAN+rVV10 in VASP, with Bader charges by critic2, and r²SCAN's levels on the fine mesh, 11 runs (107 to 109 atoms): 2,677 to 8,284 s each on 32 vCPUs (AMD EPYC, Intel Xeon).", "a PBEsol single point in VASP, on the coarse mesh, 11 runs (107 to 109 atoms): 533 to 1,010 s each on 16 vCPUs (AMD EPYC).", "a RPBE single point in VASP, on the coarse mesh, 11 runs (107 to 109 atoms): 823 to 1,260 s each on 16 vCPUs (AMD EPYC, Intel Xeon).", "a search for forms and paths with the learned potential PET-OMat-S 1.0, which only proposes structures (109 atoms): 818 s on 8 vCPUs (Intel Xeon).", "a search for forms and paths with the learned potential PET-MAD-S 1.6, which only proposes structures (109 atoms): 1,072 s on 8 vCPUs (Intel Xeon).", "the choice of the next runs, with any further paths from the learned potential PET-OMat-S 1.0, 8 runs: 2 to 5 s each on 4 vCPUs (AMD EPYC, Intel Xeon).", "a r²SCAN single point in VASP, to screen a proposed structure, 73 runs (107 to 109 atoms): 402 to 1,620 s each on 16 vCPUs (AMD EPYC, Intel Xeon).", "a r²SCAN relaxation in VASP, with the guest's force constants, 6 runs (108 to 109 atoms): 1,382 to 2,955 s each on 32 vCPUs (AMD EPYC, Intel Xeon).", "a r²SCAN search for a saddle in VASP, with the guest's force constants and a descent to its ends, 4 runs (109 atoms): 2,936 to 9,247 s each on 32 vCPUs (AMD EPYC, Intel Xeon).", "PBEsol single points in VASP, with and without spin, 4 runs (108 to 109 atoms): 1,388 to 1,611 s each on 16 vCPUs (AMD EPYC).", "a search for single sites' forms with the learned potential PET-MAD-S 1.6, which only proposes structures, 2 runs (107 atoms): 308 to 376 s each on 4 vCPUs (AMD EPYC).", "a search for single sites' forms with the learned potential PET-OMat-S 1.0, which only proposes structures, 2 runs (107 atoms): 250 to 279 s each on 4 vCPUs (AMD EPYC).", "a r²SCAN relaxation in VASP, 3 runs (107 atoms): 708 to 1,318 s each on 32 vCPUs (AMD EPYC, Intel Xeon).", "a search for the guest's forms at a vacancy with the learned potential PET-OMat-S 1.0, which only proposes structures, 4 runs (108 atoms): 82 to 196 s each on 8 vCPUs (AMD EPYC, Intel Xeon).", "a search for the guest's forms at a vacancy with the learned potential PET-MAD-S 1.6, which only proposes structures, 2 runs (108 atoms): 244 to 254 s each on 8 vCPUs (AMD EPYC)."]}